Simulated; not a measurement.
{"formula": "Sr2Rh6As5", "space_group": "I4/mmm", "property": "orbital make-up of the electronic states", "method": {"name": "r²SCAN, with Löwdin's projections of the states", "program": "our DFT code", "known_error": "In our tests on 61 crystals, our DFT code and VASP agreed within 0.05 eV on a centre and 1 point on a share nine times in ten, but another choice of orbitals often changes a share by 10 to 60% of itself, and typically moves a centre by 0.1 eV, or by 0.3 for an early metal's d and 0.7 for a metal's p."}, "notes": ["Our DFT code projects the states on free atoms' orbitals, made orthogonal by Löwdin's method, and our own script averages over energy, so counts and shares are approximate.", "A shell's centre is the mean energy of the middle 80% of its filled states, over all its element's atoms, and its marks are the means around their 10% and 90% points. Its count includes its share of the bonds, so a formally empty shell has one too.", "Energies are from the Fermi level, and states are counted down to −12 eV, or −17 for As 4s and As 4p. A shell may have gaps between its marks, so its centre is a mean and needn't be a level. Weight in a distant band can pull a mark far out, and the centre too.", "Densities of states are of both spins, and are converged to about 5%, except beside narrow peaks and in dips. Those at the Fermi level are averaged over about 0.1 eV, so beside a steep edge they take in its tail.", "The rest of the states lies in shells that aren't named, such as most elements' outer s, or in no orbital, as between the atoms. Most metals' empty p shells aren't projected on, so their neighbours' counts and shares take in part of that weight.", "The empty d shell of Sr is projected on for the shares, and not for the counts.", "The d shell of Sr is wide enough to take in part of the neighbours' states, so its weight at the Fermi level can be too high."], "values": {"filled_shells": {"Rh 4d": {"electrons_per_atom": 8.3, "centre_eV": -3.1, "lower_mark_eV": -5.4, "upper_mark_eV": -1.3}, "As 4s": {"electrons_per_atom": 1.7, "centre_eV": -12.12, "lower_mark_eV": -12.9, "upper_mark_eV": -6.7}, "As 4p": {"electrons_per_atom": 3.7, "centre_eV": -4.51, "lower_mark_eV": -6.2, "upper_mark_eV": -1.3}}, "states_at_the_fermi_level_per_eV_per_atom": 0.44, "mean_states_per_eV_per_atom_in_ranges_from_the_fermi_level": {"−1.5 to 0 eV": 0.49, "−0.3 to 0 eV": 0.42, "0 to 0.3 eV": 0.58, "0 to 1.5 eV": 0.6}, "shares_at_the_fermi_level_percent": {"Rh 4d": 50, "As 4p": 27, "Sr 4d": 11, "As 4s": 4, "the rest": 8}, "states_at_the_fermi_level_per_eV_per_atom_of_its_element": {"Sr 4d": 0.32, "Rh 4d": 0.48, "As 4s": 0.051, "As 4p": 0.31}}, "structure": {"cell": {"a": 4.038, "c": 30.123}, "sites": [["Sr", "4e", 0, 0, 0.1466], ["Rh", "4d", 0, 0.5, 0.25], ["Rh", "8g", 0, 0.5, 0.0486], ["As", "2a", 0, 0, 0], ["As", "4e", 0, 0, 0.2957], ["As", "4e", 0, 0, 0.4069]], "relaxed_in": "r²SCAN", "starting_structure": "a guess, made by putting other elements into another crystal's structure, and relaxing or resizing it with learned potentials"}, "ground_state": {"method": "r²SCAN", "program": "our DFT code", "energy_above_hull_meV_per_atom": 1, "magnetic_order": "none"}, "notes_on_the_results": {"notes": ["Within 1.5 eV of the Fermi level the density of states, per eV and atom and averaged over about 0.1 eV, is highest (0.96) at the lower end of that range. Within 1.5 eV of the Fermi level it is lowest (0.36) at −0.55 eV."]}, "run_times": {"this_property": ["Our DFT code, r²SCAN single point with density of states, 2 runs (13 atoms, 9×9×9 k-mesh, 16×16×16 k-mesh for the density of states): 58 to 59 s each on 16 vCPUs (AMD EPYC).", "Of these, the runs added for the analysis of the shells (methods run: r²SCAN) used 15 vCPU-minutes.", "Of these, the runs added for the analysis of the Fermi level (methods run: r²SCAN) used 16 vCPU-minutes.", "A calculation may also rest on runs that weren't added for it."]}}